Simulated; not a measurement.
{"formula": "SrAsF5", "space_group": "Pbcm", "property": "elastic stiffness", "method": {"name": "r²SCAN, from the stresses under strains of about 1% with the atoms relaxed, at 0 K", "program": "dft", "known_error": "In our tests of r²SCAN on semiconductors and insulators without moments, the bulk modulus was typically 6% from the measured one (167 crystals), and the shear modulus 4%, mostly too high (57)."}, "notes": ["The constants are the independent ones, in Voigt's notation, with x along a and y in the plane of a and b.", "The first three moduli are a polycrystal's, as Hill's means of Reuss's and Voigt's bounds, and they give the sound speeds and the Debye temperature. The hydrostatic bulk modulus is a single crystal's, in the limit of zero pressure. The minimum conductivity is Cahill's estimate of what vibrations alone would carry in the same solid fully disordered, at high temperature, and isn't the crystal's.", "An elastically stable crystal can still have unstable vibrations.", "The remaining notes are on the crystal's structure and ground state.", "The gap of a halide in r²SCAN is typically 25 to 35% too narrow, by our tests."], "values": {"bulk_modulus_GPa": 40.9, "shear_modulus_GPa": 21.3, "young_modulus_GPa": 54.4, "poisson_ratio": 0.28, "elastically_stable": true, "elastic_constants_GPa": {"C11": 64.2, "C12": 27.9, "C13": 31.5, "C22": 60.5, "C23": 27.2, "C33": 71.1, "C44": 34.6, "C55": 29.1, "C66": 13.1}, "density_g_per_cm3": 4.12, "hydrostatic_bulk_modulus_GPa": 40.7, "bulk_modulus_bounds_GPa": [40.7, 41.0], "shear_modulus_bounds_GPa": [19.9, 22.6], "universal_anisotropy_index": 0.69, "bulk_over_shear_modulus": 1.92, "young_moduli_along_x_y_z_GPa": [45.2, 45.1, 51.9], "linear_compressibilities_along_x_y_z_per_TPa": [7.99, 9.8, 6.78], "longitudinal_sound_speed_km_per_s": 4.1, "transverse_sound_speed_km_per_s": 2.27, "mean_sound_speed_km_per_s": 2.53, "debye_temperature_K": 307, "minimum_lattice_thermal_conductivity_W_per_m_K": 0.8}, "structure": {"cell": {"a": 4.407, "b": 8.725, "c": 10.788}, "sites": [["Sr", "4c", -0.0096, 0.25, 0], ["As", "4d", 0.3697, 0.5653, 0.25], ["F", "4d", 0.089, 0.7144, 0.25], ["F", "8e", 0.0982, 0.0108, 0.6176], ["F", "8e", 0.5257, 0.6968, 0.1153]], "relaxed_in": "r²SCAN", "starting_structure": "a guess, made by putting other elements into another crystal's structure, and relaxing or resizing it with learned potentials"}, "ground_state": {"method": "r²SCAN", "program": "dft", "energy_above_hull_meV_per_atom": 28, "magnetic_order": "none"}, "run_times": {"this_property": ["r²SCAN relaxation in a fixed cell for the elastic constants, 7 runs (28 atoms, 60 k-points): from 13 s (1 step) to 49 s (5 steps) on 16 vCPUs, summing to 3.3 min."]}}